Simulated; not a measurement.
{"material": "R3m KBrO₃(11-20) on R-3c Al₆Ge₅(10-11)", "family": "junctions of semiconductors and insulators", "design": {"substrate": "Al6Ge5", "film": "KBrO3", "fit": 1}, "method": "One abrupt interface between two stoichiometric slabs in vacuum, at 0 K, with the film strained to the substrate. Indices are on the axes of each space group's standard setting. Each crystal was relaxed beforehand in r²SCAN+rVV10 in VASP. The learned potential PET-MAD ranked its faces and endings, and with D3 chose the arrangement, and but for magnetic metals and some other magnets set the film's thinning and inner displacements and each slab's far face, which DFT holds as they are. r²SCAN+rVV10 in our DFT code (PAW, 480 eV, dipole correction) relaxed up to 6 Å on each side of the interface, and the same atoms of each slab alone, for up to three pairs of endings. The values are those of the pair with the highest work of separation less the cost of its two cuts, which is the potential's less what the bare slabs gain in DFT. Band edges are those of the unstrained bulk crystals in HSE06, plus any spin–orbit shift from r²SCAN in VASP, lined up by the atoms' potentials in each slab's middle, and followed to the interface along any field there.", "check_against_measurements": {"summary": "The valence offsets were compared with published measurements on 103 pairs, whatever face was measured, and the conduction offsets on 40, many of them derived from measured gaps. They were 0.91 and 0.93 eV off (root mean square). Half of the valence offsets were within 0.38 eV, but 19 missed by over 1 eV, and the worst by 3.9 eV. Sorted afterwards, those with a face that is said to be made neutral by a partly filled plane, or with a warning of a field, did no better than predicting no change, and those with a gap of over 6 eV were about 1.2 eV off. The work and the dipole are unchecked. About a fifth of the library was added after this comparison: most of its magnets, ordered alloys and semimetals, every crystal of over 24 atoms, and those with Pr, Nd or a noble gas.", "properties": {"valence offset": {"bar": "missed, with a mean error in a change of 0.92 eV, against a bar of 0.35 and 1.76 for predicting no change", "least_change_taken_as_resolved": "0.95 eV"}, "conduction offset": {"bar": "missed, with a mean error in a change of 0.70 eV, against a bar of 0.35 and 1.42 for predicting no change", "least_change_taken_as_resolved": "0.95 eV"}}}, "warnings": ["Nothing tests how far the two crystals would react in time, or whether this interface could be grown. Other faces, endings or oxygen contents can give very different values."], "caution": "Some of these results are doubtful; see the notes after them.", "substrate": {"formula": "Al6Ge5", "space_group": "R-3c", "lattice_lengths_A": [11.421, 11.421, 11.629], "face": "(10-11)", "cells_in_the_ending": 1, "outer_planes_before_relaxing": "Al, AlGe at 0.8 Å, AlGe at 1.3 Å, Ge at 2.0 Å (the cut goes through a plane of Al₂, and leaves it partly filled, with Al)", "on_the_relaxed_bare_face": "each element's outermost atom lies at a depth of 0.0 Å for Al and 0.0 Å for Ge", "hse06_gap_eV": 0.81, "r2scan_rvv10_gap_without_spin_orbit_coupling_eV": 0.7, "spin_orbit_coupling_included": true, "bare_ionisation_energy_eV": 4.76, "bare_electron_affinity_eV": 3.95}, "film": {"formula": "KBrO3", "space_group": "R3m", "lattice_lengths_A": [5.903, 5.903, 7.981], "face": "(11-20)", "cells_in_the_ending": 1, "outer_planes_before_relaxing": "O, KBrO at 1.3 Å, O at 2.6 Å, O at 3.0 Å", "on_the_relaxed_bare_face": "each element's outermost atom lies at a depth of 0.0 Å for O, 0.8 Å for Br and 1.1 Å for K", "note": "The lattice lengths are the unstrained crystal's, and the bare levels the strained film's.", "hse06_gap_eV": 4.78, "r2scan_rvv10_gap_without_spin_orbit_coupling_eV": 3.89, "spin_orbit_coupling_included": true, "bare_ionisation_energy_eV": 7.05, "bare_electron_affinity_eV": 2.27}, "fit": "4 cells of KBrO₃(11-20) on 2 of Al₆Ge₅(10-11), with [2-201] along [1-10-1], in 116.2 Å² and 272 atoms; the film is strained by +4.7% and +2.1% in the plane and −1.6% along its normal", "values": {"valence_offset_eV": -3.01, "conduction_offset_eV": 0.97, "work_of_separation_J_per_m2": 2.53, "shortest_distance_across_A": 1.7, "interface_dipole_eV": -0.72, "alignment": "straddling (type I), with the lower conduction edge in Al₆Ge₅ and the higher valence edge in Al₆Ge₅"}, "standard_errors": {}, "definitions": {"valence_offset_eV": "The film's valence edge less the substrate's.", "conduction_offset_eV": "The film's conduction edge less the substrate's.", "work_of_separation_J_per_m2": "The energy to part the interface into two relaxed slabs, with the film still strained.", "shortest_distance_across_A": "The shortest distance between an atom of the substrate and one of the film.", "interface_dipole_eV": "How far joining raises the film's levels against the substrate's, from where a common vacuum level puts them."}, "search": ["the learned potential PET-MAD, with D3's dispersion, relaxed 32 placings, and has a work of separation of 2.24 J/m² for this one", "Al₆Ge₅ ends, before relaxing and in one cell of its face, in Al, AlGe at 0.8 Å, AlGe at 1.3 Å, Ge at 2.0 Å (the cut goes through a plane of Al₂, and leaves it partly filled, with Al)", "KBrO₃ ends, before relaxing and in one cell of its face, in O, KBrO at 1.3 Å, O at 2.6 Å, O at 3.0 Å"], "other_endings": [], "bonding": "shortest distance across 1.70 Å (O–Al, the film's atom first); contacts within 1.17 times their covalent radii and 0.7 Å of both atoms' shortest: O–Al 6.0 per nm² at 1.70–1.80 Å, O–Ge 5.2 per nm² at 1.82–2.11 Å", "structure": {"cell_A": [[7.649, 0.0, 0.0], [-1.756, 15.197, 0.0], [0.0, 0.0, 57.6]], "symbols": "Al Al Ge Ge Al Ge Al Ge Ge Al Al Al Al Ge Ge Al Ge Al Ge Ge Al Al Al Al Ge Ge Al Ge Al Ge Ge Al Al Al Al Ge Ge Al Ge Al Ge Ge Al Al Al Al Ge Ge Al Ge Al Ge Ge Al Al Al Al Ge Ge Al Ge Al Ge Ge Al Al Al Al Ge Ge Al Ge Al Ge Ge Al Al Al Al Ge Ge Al Ge Al Ge Ge Al Al Al Al Ge Ge Al Ge Al Ge Ge Al Al Al Al Ge Ge Al Ge Al Ge Ge Al Al Al Al Ge Ge Al Ge Al Ge Ge Al Al Al Al Ge Ge Al Ge Al Ge Ge Al Al O K Br O O O K Br O O O K Br O O O K Br O O O K Br O O O K Br O O O K Br O O O K Br O O O K Br O O O K Br O O O K Br O O O K Br O O O K Br O O O K Br O O O K Br O O O K Br O O O K Br O O O K Br O O O K Br O O O K Br O O O K Br O O O K Br O O O K Br O O O K Br O O O K Br O O O K Br O O O K Br O O O K Br O O", "substrate_atoms": 132, "positions_from_the_learned_potential_A": [[6.13, 3.39, 7.67], [4.46, 6.59, 7.81], [6.7, 1.05, 7.3], [3.73, 4.06, 7.62], [1.03, 0.56, 8.71], [-0.39, 5.58, 8.5], [5.07, 4.87, 9.68], [2.4, 2.59, 9.31], [3.46, 6.91, 10.11], [6.18, 1.14, 9.87], [0.39, 3.79, 10.26], [1.08, 6.36, 10.65], [3.82, 1.62, 11.16], [5.85, 3.26, 11.45], [0.32, 0.43, 11.58], [4.15, 5.34, 12.08], [1.82, 4.62, 12.48], [1.3, 2.21, 13.08], [5.86, 6.58, 13.28], [3.54, 0.97, 13.61], [5.13, 3.05, 13.82], [-0.06, 5.07, 14.25], [2.44, 6.19, 14.47], [5.78, 0.61, 14.9], [-0.28, 2.69, 15.11], [4.17, 4.68, 15.44], [1.96, 1.45, 15.64], [0.56, 6.63, 16.24], [5.87, 5.84, 16.85], [2.91, 3.27, 17.05], [5.26, 0.32, 17.38], [7.15, 2.14, 17.59], [1.22, 4.81, 18.02], [2.04, 7.43, 18.24], [4.64, 2.5, 18.67], [6.53, 4.32, 18.88], [1.22, 1.37, 19.21], [5.04, 6.4, 19.41], [2.7, 5.61, 20.01], [2.18, 3.19, 20.61], [6.74, 7.56, 20.82], [4.42, 1.96, 21.14], [6.01, 4.04, 21.35], [0.82, 6.05, 21.78], [3.32, 7.17, 22.01], [6.66, 1.59, 22.44], [0.6, 3.67, 22.65], [5.05, 5.67, 22.97], [2.83, 2.44, 23.18], [2.31, 0.05, 23.77], [6.77, 6.91, 24.33], [3.7, 4.32, 24.58], [6.17, 1.16, 24.88], [0.28, 3.15, 25.03], [1.89, 5.82, 25.52], [3.86, 0.85, 25.93], [5.53, 3.34, 26.05], [-0.42, 5.28, 26.44], [1.98, 2.39, 26.63], [4.86, 6.41, 26.12], [2.86, 6.69, 27.81], [3.42, 4.26, 27.49], [0.82, 1.43, 28.59], [5.08, 2.63, 28.37], [-0.39, 3.79, 28.74], [3.93, 0.7, 29.55], [5.25, 10.99, 7.67], [3.58, 14.18, 7.81], [5.83, 8.64, 7.3], [2.86, 11.66, 7.62], [0.15, 8.16, 8.71], [-1.27, 13.18, 8.5], [4.19, 12.47, 9.68], [1.52, 10.18, 9.31], [2.58, 14.51, 10.11], [5.31, 8.74, 9.87], [-0.49, 11.39, 10.26], [0.2, 13.96, 10.65], [2.94, 9.22, 11.16], [4.97, 10.86, 11.45], [-0.56, 8.03, 11.58], [3.27, 12.94, 12.08], [0.95, 12.22, 12.48], [0.43, 9.81, 13.08], [4.98, 14.17, 13.28], [2.66, 8.57, 13.61], [4.25, 10.65, 13.82], [-0.94, 12.67, 14.25], [1.57, 13.79, 14.47], [4.9, 8.2, 14.9], [-1.16, 10.28, 15.11], [3.29, 12.28, 15.44], [1.08, 9.05, 15.64], [-0.32, 14.23, 16.24], [4.99, 13.44, 16.85], [2.04, 10.87, 17.05], [4.38, 7.92, 17.38], [6.27, 9.74, 17.59], [0.34, 12.41, 18.02], [1.17, 15.03, 18.24], [3.76, 10.1, 18.67], [5.65, 11.92, 18.88], [0.35, 8.97, 19.21], [4.16, 14.0, 19.41], [1.82, 13.21, 20.01], [1.3, 10.79, 20.61], [5.86, 15.16, 20.82], [3.54, 9.56, 21.14], [5.13, 11.64, 21.35], [-0.06, 13.65, 21.78], [2.44, 14.77, 22.01], [5.78, 9.19, 22.44], [-0.28, 11.27, 22.65], [4.17, 13.26, 22.97], [1.96, 10.03, 23.18], [1.43, 7.63, 23.74], [5.95, 14.24, 24.45], [3.0, 11.8, 24.59], [5.18, 8.86, 24.95], [-0.27, 10.85, 25.16], [1.13, 13.4, 25.4], [2.76, 8.46, 25.8], [4.89, 11.05, 26.29], [-1.02, 12.92, 26.59], [0.76, 9.47, 26.97], [5.33, 15.04, 27.06], [2.94, 13.97, 27.24], [2.24, 11.45, 27.1], [0.08, 6.8, 28.9], [4.01, 10.62, 28.64], [4.15, 13.03, 29.3], [4.76, 8.23, 28.49], [3.57, 1.55, 50.3], [1.65, 14.17, 49.23], [4.68, 2.48, 49.49], [6.06, 1.55, 49.37], [4.07, 2.51, 47.94], [6.64, 4.28, 47.72], [6.16, 1.01, 46.45], [2.31, 0.88, 46.42], [1.72, 14.89, 46.42], [6.67, 4.32, 45.09], [4.01, 2.42, 44.83], [1.77, 14.31, 43.51], [4.96, 2.82, 43.51], [6.11, 1.62, 43.51], [4.02, 2.43, 42.18], [6.66, 4.32, 41.92], [6.18, 1.02, 40.6], [2.31, 0.92, 40.6], [1.71, 14.91, 40.6], [6.67, 4.32, 39.28], [4.01, 2.42, 39.02], [1.77, 14.31, 37.7], [4.96, 2.82, 37.7], [6.11, 1.62, 37.7], [4.02, 2.43, 36.37], [6.66, 4.32, 36.11], [6.02, 1.12, 34.8], [2.25, 0.94, 34.78], [1.59, 14.87, 34.67], [6.75, 4.06, 33.51], [3.83, 2.54, 33.22], [1.64, 14.13, 32.16], [4.41, 2.85, 31.63], [4.63, 1.05, 31.14], [2.19, 0.75, 29.58], [4.16, 12.95, 50.3], [4.0, 10.37, 49.23], [5.28, 13.87, 49.49], [-0.99, 12.94, 49.37], [4.67, 13.9, 47.94], [1.34, 0.48, 47.72], [-0.89, 12.41, 46.45], [2.9, 12.28, 46.42], [4.07, 11.09, 46.42], [1.37, 0.53, 45.09], [4.61, 13.82, 44.83], [4.12, 10.51, 43.51], [5.56, 14.21, 43.51], [-0.94, 13.01, 43.51], [4.61, 13.82, 42.18], [1.37, 0.52, 41.92], [-0.88, 12.41, 40.6], [2.91, 12.32, 40.6], [4.06, 11.11, 40.6], [1.37, 0.53, 39.28], [4.61, 13.82, 39.02], [4.12, 10.51, 37.7], [5.56, 14.21, 37.7], [-0.94, 13.01, 37.7], [4.61, 13.82, 36.37], [1.37, 0.52, 36.11], [-0.92, 12.46, 35.01], [2.9, 12.27, 34.79], [4.14, 11.14, 34.79], [1.22, 0.69, 33.45], [4.69, 13.98, 33.2], [4.42, 10.43, 32.08], [5.75, 14.29, 31.89], [5.22, 12.96, 30.67], [2.79, 14.2, 29.31], [6.51, 9.15, 50.3], [6.36, 6.57, 49.23], [-0.02, 10.07, 49.49], [1.36, 9.14, 49.37], [-0.63, 10.1, 47.94], [1.94, 11.87, 47.72], [1.46, 8.61, 46.45], [5.25, 8.48, 46.42], [6.42, 7.29, 46.42], [1.96, 11.92, 45.09], [-0.69, 10.02, 44.83], [6.47, 6.72, 43.51], [0.26, 10.42, 43.51], [1.41, 9.21, 43.51], [-0.69, 10.02, 42.18], [1.96, 11.92, 41.92], [1.47, 8.61, 40.6], [5.26, 8.52, 40.6], [6.41, 7.31, 40.6], [1.96, 11.92, 39.28], [-0.69, 10.02, 39.02], [6.47, 6.72, 37.7], [0.26, 10.42, 37.7], [1.41, 9.21, 37.7], [-0.69, 10.02, 36.37], [1.96, 11.92, 36.11], [1.46, 8.4, 34.71], [5.25, 8.46, 34.78], [6.41, 7.25, 34.77], [1.97, 11.78, 33.47], [-0.58, 9.45, 32.16], [6.49, 6.46, 32.05], [0.48, 9.44, 30.81], [0.89, 7.73, 30.46], [6.06, 7.47, 29.26], [1.22, 5.35, 50.3], [1.06, 2.77, 49.23], [2.33, 6.27, 49.49], [3.71, 5.34, 49.37], [1.72, 6.31, 47.94], [4.29, 8.08, 47.72], [3.81, 4.81, 46.45], [-0.05, 4.68, 46.42], [1.13, 3.49, 46.42], [4.31, 8.12, 45.09], [1.66, 6.22, 44.83], [1.18, 2.92, 43.51], [2.61, 6.62, 43.51], [3.76, 5.41, 43.51], [1.67, 6.22, 42.18], [4.31, 8.12, 41.92], [3.83, 4.82, 40.6], [-0.04, 4.72, 40.6], [1.11, 3.51, 40.6], [4.31, 8.12, 39.28], [1.66, 6.22, 39.02], [1.18, 2.92, 37.7], [2.61, 6.62, 37.7], [3.76, 5.41, 37.7], [1.67, 6.22, 36.37], [4.31, 8.12, 36.11], [3.84, 4.79, 34.85], [-0.0, 4.63, 34.81], [1.23, 3.51, 34.93], [4.26, 8.09, 33.48], [1.71, 5.98, 32.92], [1.19, 3.12, 32.04], [2.78, 6.05, 31.57], [4.2, 5.12, 32.04], [-0.04, 5.15, 29.77]], "relaxed_positions_A": [[6.13, 3.39, 7.67], [4.46, 6.59, 7.81], [6.7, 1.05, 7.3], [3.73, 4.06, 7.62], [1.03, 0.56, 8.71], [-0.39, 5.58, 8.5], [5.07, 4.87, 9.68], [2.4, 2.59, 9.31], [3.46, 6.91, 10.11], [6.18, 1.14, 9.87], [0.39, 3.79, 10.26], [1.08, 6.36, 10.65], [3.82, 1.62, 11.16], [5.85, 3.26, 11.45], [0.32, 0.43, 11.58], [4.15, 5.34, 12.08], [1.82, 4.62, 12.48], [1.3, 2.21, 13.08], [5.86, 6.58, 13.28], [3.54, 0.97, 13.61], [5.13, 3.05, 13.82], [-0.06, 5.07, 14.25], [2.44, 6.19, 14.47], [5.78, 0.61, 14.9], [-0.28, 2.69, 15.11], [4.17, 4.68, 15.44], [1.96, 1.45, 15.64], [0.56, 6.63, 16.24], [5.87, 5.84, 16.85], [2.91, 3.27, 17.05], [5.26, 0.32, 17.38], [7.15, 2.14, 17.59], [1.22, 4.81, 18.02], [2.04, 7.43, 18.24], [4.64, 2.5, 18.67], [6.53, 4.32, 18.88], [1.22, 1.37, 19.21], [5.04, 6.4, 19.41], [2.7, 5.61, 20.01], [2.18, 3.19, 20.61], [6.74, 7.56, 20.82], [4.42, 1.96, 21.14], [6.01, 4.04, 21.35], [0.82, 6.05, 21.78], [3.32, 7.17, 22.01], [6.66, 1.59, 22.44], [0.6, 3.67, 22.65], [5.05, 5.67, 22.97], [2.83, 2.44, 23.18], [2.29, 0.04, 23.8], [6.8, 6.9, 24.33], [3.7, 4.3, 24.64], [6.15, 1.15, 24.89], [0.3, 3.1, 25.04], [1.95, 5.87, 25.59], [3.83, 0.71, 25.86], [5.54, 3.28, 26.14], [-0.34, 5.18, 26.46], [2.0, 2.29, 26.63], [4.98, 6.29, 26.12], [3.09, 6.73, 27.8], [3.36, 4.21, 27.59], [0.85, 1.51, 28.74], [5.14, 2.78, 28.52], [-0.38, 3.93, 28.83], [4.01, 0.87, 29.61], [5.25, 10.99, 7.67], [3.58, 14.18, 7.81], [5.83, 8.64, 7.3], [2.86, 11.66, 7.62], [0.15, 8.16, 8.71], [-1.27, 13.18, 8.5], [4.19, 12.47, 9.68], [1.52, 10.18, 9.31], [2.58, 14.51, 10.11], [5.31, 8.74, 9.87], [-0.49, 11.39, 10.26], [0.2, 13.96, 10.65], [2.94, 9.22, 11.16], [4.97, 10.86, 11.45], [-0.56, 8.03, 11.58], [3.27, 12.94, 12.08], [0.95, 12.22, 12.48], [0.43, 9.81, 13.08], [4.98, 14.17, 13.28], [2.66, 8.57, 13.61], [4.25, 10.65, 13.82], [-0.94, 12.67, 14.25], [1.57, 13.79, 14.47], [4.9, 8.2, 14.9], [-1.16, 10.28, 15.11], [3.29, 12.28, 15.44], [1.08, 9.05, 15.64], [-0.32, 14.23, 16.24], [4.99, 13.44, 16.85], [2.04, 10.87, 17.05], [4.38, 7.92, 17.38], [6.27, 9.74, 17.59], [0.34, 12.41, 18.02], [1.17, 15.03, 18.24], [3.76, 10.1, 18.67], [5.65, 11.92, 18.88], [0.35, 8.97, 19.21], [4.16, 14.0, 19.41], [1.82, 13.21, 20.01], [1.3, 10.79, 20.61], [5.86, 15.16, 20.82], [3.54, 9.56, 21.14], [5.13, 11.64, 21.35], [-0.06, 13.65, 21.78], [2.44, 14.77, 22.01], [5.78, 9.19, 22.44], [-0.28, 11.27, 22.65], [4.17, 13.26, 22.97], [1.96, 10.03, 23.18], [1.45, 7.63, 23.76], [5.9, 14.22, 24.51], [2.97, 11.8, 24.63], [5.14, 8.81, 24.91], [-0.44, 10.69, 25.12], [1.05, 13.28, 25.41], [2.71, 8.53, 25.86], [4.77, 10.93, 26.33], [-1.11, 12.82, 26.63], [0.69, 9.53, 27.0], [5.37, 15.06, 27.11], [2.88, 13.93, 27.33], [2.2, 11.44, 27.26], [0.21, 6.87, 28.99], [3.94, 10.6, 28.83], [4.51, 13.67, 29.36], [4.96, 8.32, 28.54], [3.62, 1.68, 50.23], [1.71, 14.3, 49.15], [4.74, 2.61, 49.42], [6.11, 1.68, 49.3], [4.13, 2.64, 47.87], [6.7, 4.41, 47.65], [6.21, 1.14, 46.38], [2.36, 1.01, 46.35], [1.78, 15.02, 46.35], [6.72, 4.46, 45.02], [4.07, 2.55, 44.76], [1.83, 14.44, 43.44], [5.01, 2.95, 43.44], [6.17, 1.75, 43.44], [4.07, 2.56, 42.11], [6.72, 4.45, 41.85], [6.23, 1.15, 40.53], [2.37, 1.05, 40.53], [1.76, 15.04, 40.53], [6.72, 4.46, 39.21], [4.07, 2.55, 38.95], [1.83, 14.44, 37.63], [5.01, 2.95, 37.63], [6.17, 1.75, 37.63], [4.07, 2.56, 36.3], [6.72, 4.45, 36.04], [6.07, 1.13, 34.56], [2.36, 1.04, 34.73], [1.72, 14.98, 34.69], [6.81, 4.12, 33.46], [3.88, 2.69, 33.3], [1.44, 14.21, 32.01], [4.45, 2.95, 31.7], [4.6, 1.16, 31.28], [2.28, 0.84, 29.66], [4.22, 13.08, 50.23], [4.06, 10.5, 49.15], [5.33, 14.0, 49.42], [-0.94, 13.07, 49.3], [4.72, 14.03, 47.87], [1.4, 0.61, 47.65], [-0.84, 12.54, 46.38], [2.96, 12.41, 46.35], [4.13, 11.22, 46.35], [1.42, 0.66, 45.02], [4.66, 13.95, 44.76], [4.18, 10.64, 43.44], [5.61, 14.34, 43.44], [-0.89, 13.14, 43.44], [4.67, 13.95, 42.11], [1.42, 0.66, 41.85], [-0.82, 12.54, 40.53], [2.96, 12.45, 40.53], [4.11, 11.24, 40.53], [1.42, 0.66, 39.21], [4.66, 13.95, 38.95], [4.18, 10.64, 37.63], [5.61, 14.34, 37.63], [-0.89, 13.14, 37.63], [4.67, 13.95, 36.3], [1.42, 0.66, 36.04], [-0.89, 12.66, 34.83], [2.94, 12.39, 34.7], [4.18, 11.26, 34.77], [1.37, 0.68, 33.43], [4.94, 13.52, 32.74], [4.68, 10.79, 32.09], [5.61, 14.52, 31.38], [4.75, 12.0, 29.7], [2.87, 14.4, 29.39], [6.57, 9.28, 50.23], [6.41, 6.7, 49.15], [0.03, 10.2, 49.42], [1.41, 9.27, 49.3], [-0.57, 10.24, 47.87], [1.99, 12.01, 47.65], [1.51, 8.74, 46.38], [5.31, 8.61, 46.35], [6.48, 7.42, 46.35], [2.02, 12.05, 45.02], [-0.63, 10.15, 44.76], [6.53, 6.85, 43.44], [0.31, 10.55, 43.44], [1.46, 9.34, 43.44], [-0.63, 10.15, 42.11], [2.02, 12.05, 41.85], [1.53, 8.75, 40.53], [5.31, 8.65, 40.53], [6.46, 7.44, 40.53], [2.02, 12.05, 39.21], [-0.63, 10.15, 38.95], [6.53, 6.85, 37.63], [0.31, 10.55, 37.63], [1.46, 9.34, 37.63], [-0.63, 10.15, 36.3], [2.02, 12.05, 36.04], [1.51, 8.51, 34.52], [5.31, 8.57, 34.71], [6.43, 7.33, 34.72], [2.0, 11.88, 33.42], [-0.44, 9.47, 32.44], [6.54, 6.56, 32.01], [0.6, 9.48, 31.05], [1.01, 7.81, 30.57], [6.19, 7.52, 29.4], [1.27, 5.48, 50.23], [1.11, 2.9, 49.15], [2.39, 6.4, 49.42], [3.76, 5.47, 49.3], [1.78, 6.44, 47.87], [4.35, 8.21, 47.65], [3.86, 4.94, 46.38], [0.01, 4.81, 46.35], [1.18, 3.62, 46.35], [4.37, 8.25, 45.02], [1.72, 6.35, 44.76], [1.23, 3.05, 43.44], [2.66, 6.75, 43.44], [3.81, 5.54, 43.44], [1.72, 6.35, 42.11], [4.37, 8.25, 41.85], [3.88, 4.95, 40.53], [0.01, 4.85, 40.53], [1.17, 3.64, 40.53], [4.37, 8.25, 39.21], [1.72, 6.35, 38.95], [1.23, 3.05, 37.63], [2.66, 6.75, 37.63], [3.81, 5.54, 37.63], [1.72, 6.35, 36.3], [4.37, 8.25, 36.04], [3.88, 4.94, 34.8], [0.05, 4.71, 34.73], [1.27, 3.59, 34.89], [4.31, 8.25, 33.42], [1.79, 6.03, 32.97], [1.27, 3.14, 32.02], [2.84, 6.14, 31.6], [4.28, 5.26, 32.09], [0.07, 5.21, 29.9]], "largest_force_eV_per_A": 0.078}, "notes_on_the_results": {"warnings": ["Alone, the slab of Al₆Ge₅ has states deep in its gap, as a face that isn't fully reconstructed does. Its bare levels, the dipole and the work may therefore be far from a real surface's, and so may the line-up where the crystals hardly bond.", "The joined cell has rearranged, moving an atom of Al in Al₆Ge₅ by 1.9 Å and an atom of O in KBrO₃ by 3.1 Å, and another search could end elsewhere.", "The crystals have begun to react or mix, and the values include that. These atoms have lost at least half of their shortest bonds to their own crystal, and are bonded to the other: 5 O of KBrO₃ (from Br to Al) and 1 Br of KBrO₃ (from O to Al).", "Alone, the slab of Al₆Ge₅ has rearranged, moving an atom of Al by 3.0 Å. Its bare levels are that slab's, and the work is measured against it."]}, "run_times": ["structure search with the learned potential PET-MAD and D3 (272 atoms): 874 s on 16 vCPUs (AMD EPYC).", "r²SCAN+rVV10 potentials and edges of a bulk crystal in our DFT code, 2 runs (5 to 22 atoms): 6 to 7 s each on 16 vCPUs (AMD EPYC).", "HSE06 band edges of a bulk crystal in our DFT code (22 atoms): 8 s on 60 vCPUs (AMD EPYC).", "HSE06 band edges of a bulk crystal in our DFT code (5 atoms): 13 s on 16 vCPUs (AMD EPYC).", "r²SCAN+rVV10 relaxation of a slab in our DFT code, 3 runs (132 to 272 atoms): 190 to 1,693 s each on 16 vCPUs (Intel Xeon).", "r²SCAN+rVV10 single point of a slab in our DFT code (272 atoms): 360 s on 60 vCPUs (Intel Xeon).", "r²SCAN+rVV10 single point of a slab in our DFT code, 2 runs (132 to 140 atoms): 139 to 145 s each on 16 vCPUs (Intel Xeon)."]}